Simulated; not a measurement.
{"series": "Mn clusters on graphene", "what_changes": "the number of atoms", "about": "These values are gathered from the members' own records, and the series may have further members that aren't given here. A pair of members is compared in the methods that have both. The methods disagree on it if two put it in opposite orders, each by more than any stated margin, and it's otherwise too close to tell if one is within that margin. Signs are counted likewise. A percentage is null where the mean size is within the margin. Agreement between methods doesn't show that they're right.", "quantities": [{"quantity": "heaped less flat, for the whole cluster (positive if flat is lower), in eV", "methods_and_checks": ["Slab DFT in our DFT code, on the lowest flat and heaped clusters that a search with learned potentials and DFT found. Each semilocal method relaxed those, and any hybrid's or VASP's values are single points. A positive binding is a gain. One that breaks or much stretches a bond of the slab counts as reacted, and is used only where no other was found, or where most clusters react. A cluster is heaped if an atom sits on top of others, or stands over 1.2 Å above one and clearly further from the slab, so an upright one counts. Any other is called flat, and can be tilted, puckered or even three-dimensional. Either may be a saddle. This method missed our own marks against measurements. In r²SCAN+rVV10, dimers' binding on metals had a median error of 47% (0.09 eV; always guessing the measured median gives 34%), too strong in 6 of 14, with the right sign in 10 of 11 changes over 0.1 eV. Lone atoms' binding, nearly all on metals, had a median error of 26% (0.53 eV; always guessing the measured median gives 15%), too strong in 21 of 26, with the right sign in 48 of 62 changes over 0.1 eV. Whether the flat cluster of six is the lower gave the observed wetting in 50 of 59 pairs, and wrongly said 'wets' in 9 and 'does not wet' in 0, while guessing that metals alone are wetted gets 50. No nitride, silica or passivated face was among these. The search can miss a form's lowest cluster, and the slab, its mesh or a sheet's cell can be too small. A search of twice the effort from another seed, on 25 random pairs whose surface mostly stays intact, ended over 0.1 eV lower for 8 of 129 structures and as much higher for 1 (by at most 1.2 eV, or 11% of that one's binding against free atoms). It found 6 forms that the first hadn't, and missed 3. With a denser mesh (and a metal one layer thicker) or a wider sheet, the binding per atom of 12 clusters of four against free atoms moved by at most 0.09 eV (2%). Heaped less flat moved by at most 0.11 eV (10% of its mean size), but for one case whose new search missed the lowest heap, by 2.0 eV."], "members": [{"member": "2 atoms", "note": "Its own record lists doubts.", "r²SCAN+rVV10": 0.34, "PBEsol": -0.7, "rev-vdW-DF2": -0.42}, {"member": "3 atoms", "note": "Its flat form's atoms differ in height by 0.9 Å, so that form isn't a level layer. Its own record lists doubts.", "r²SCAN+rVV10": -0.5}, {"member": "4 atoms", "note": "Its own record lists doubts.", "r²SCAN+rVV10": -0.46, "PBEsol": -1.0, "rev-vdW-DF2": -1.03}, {"member": "5 atoms", "note": "Its own record lists doubts.", "r²SCAN+rVV10": -1.17}, {"member": "6 atoms", "note": "Its own record lists doubts.", "r²SCAN+rVV10": -2.01}], "agreement": {"margin": 0.05, "all methods": {"on_each_member's_sign": {"agree": 1, "disagree": 1}, "on_each_pair's_order": {"agree": 1, "disagree": 0}}, "PBEsol against r²SCAN+rVV10": {"on_each_member's_sign": {"agree": 1, "disagree": 1}, "on_each_pair's_order": {"agree": 1, "disagree": 0}, "mean_difference": -0.79, "mean_absolute_difference_as_percent_of_the_mean_size": 197.5, "mean_absolute_difference_in_changes_between_members_as_percent_of_their_mean_size": 62.5}, "rev-vdW-DF2 against r²SCAN+rVV10": {"on_each_member's_sign": {"agree": 1, "disagree": 1}, "on_each_pair's_order": {"agree": 1, "disagree": 0}, "mean_difference": -0.665, "mean_absolute_difference_as_percent_of_the_mean_size": 166.2, "mean_absolute_difference_in_changes_between_members_as_percent_of_their_mean_size": 23.7}}}, {"quantity": "binding of the last atom, against a lone adatom, in eV", "methods_and_checks": ["Slab DFT in our DFT code, on the lowest flat and heaped clusters that a search with learned potentials and DFT found. Each semilocal method relaxed those, and any hybrid's or VASP's values are single points. A positive binding is a gain. One that breaks or much stretches a bond of the slab counts as reacted, and is used only where no other was found, or where most clusters react. A cluster is heaped if an atom sits on top of others, or stands over 1.2 Å above one and clearly further from the slab, so an upright one counts. Any other is called flat, and can be tilted, puckered or even three-dimensional. Either may be a saddle. This method missed our own marks against measurements. In r²SCAN+rVV10, dimers' binding on metals had a median error of 47% (0.09 eV; always guessing the measured median gives 34%), too strong in 6 of 14, with the right sign in 10 of 11 changes over 0.1 eV. Lone atoms' binding, nearly all on metals, had a median error of 26% (0.53 eV; always guessing the measured median gives 15%), too strong in 21 of 26, with the right sign in 48 of 62 changes over 0.1 eV. Whether the flat cluster of six is the lower gave the observed wetting in 50 of 59 pairs, and wrongly said 'wets' in 9 and 'does not wet' in 0, while guessing that metals alone are wetted gets 50. No nitride, silica or passivated face was among these. The search can miss a form's lowest cluster, and the slab, its mesh or a sheet's cell can be too small. A search of twice the effort from another seed, on 25 random pairs whose surface mostly stays intact, ended over 0.1 eV lower for 8 of 129 structures and as much higher for 1 (by at most 1.2 eV, or 11% of that one's binding against free atoms). It found 6 forms that the first hadn't, and missed 3. With a denser mesh (and a metal one layer thicker) or a wider sheet, the binding per atom of 12 clusters of four against free atoms moved by at most 0.09 eV (2%). Heaped less flat moved by at most 0.11 eV (10% of its mean size), but for one case whose new search missed the lowest heap, by 2.0 eV."], "members": [{"member": "2 atoms", "note": "Its own record lists doubts.", "r²SCAN+rVV10": 0.76, "PBEsol": 1.36, "rev-vdW-DF2": 1.28}, {"member": "3 atoms", "note": "Its flat form's atoms differ in height by 0.9 Å, so that form isn't a level layer. Its own record lists doubts.", "r²SCAN+rVV10": 1.49, "PBEsol": 2.31, "rev-vdW-DF2": 1.86}, {"member": "4 atoms", "note": "Its own record lists doubts.", "r²SCAN+rVV10": 1.28, "PBEsol": 2.02, "rev-vdW-DF2": 1.98}, {"member": "5 atoms", "note": "Its own record lists doubts.", "r²SCAN+rVV10": 1.78, "PBEsol": 2.26, "rev-vdW-DF2": 1.92}, {"member": "6 atoms", "note": "Its own record lists doubts.", "r²SCAN+rVV10": 2.16, "PBEsol": 2.68, "rev-vdW-DF2": 2.66}], "agreement": {"margin": 0.05, "all methods": {"on_each_member's_sign": {"agree": 5, "disagree": 0}, "on_each_pair's_order": {"agree": 7, "disagree": 2, "too_close_to_tell": 1}}, "PBEsol against r²SCAN+rVV10": {"on_each_member's_sign": {"agree": 5, "disagree": 0}, "on_each_pair's_order": {"agree": 9, "disagree": 0, "too_close_to_tell": 1}, "mean_difference": 0.632, "mean_absolute_difference_as_percent_of_the_mean_size": 42.3, "mean_absolute_difference_in_changes_between_members_as_percent_of_their_mean_size": 27.3}, "rev-vdW-DF2 against r²SCAN+rVV10": {"on_each_member's_sign": {"agree": 5, "disagree": 0}, "on_each_pair's_order": {"agree": 8, "disagree": 2}, "mean_difference": 0.446, "mean_absolute_difference_as_percent_of_the_mean_size": 29.9, "mean_absolute_difference_in_changes_between_members_as_percent_of_their_mean_size": 38.5}}}]}